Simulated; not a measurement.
{"formula": "BaCuO2Cl", "space_group": "Cmcm", "property": "Bader charges", "method": {"name": "r²SCAN, with Bader's analysis of the density", "program": "our DFT code", "known_error": "In our tests on over 100 crystals, our DFT code's and VASP's mean charges of an element differed by 0.01 e in the median, and by about 0.3 e at most, in perchlorates, where our DFT code's match a calculation with all the electrons."}, "notes": ["A Bader charge is not an oxidation state: in a salt it's usually smaller, and in an alloy it also counts how the atoms share the space.", "Our own script averages the atoms' charges, and gives any maximum of the density on a bond between two like atoms of a non-metal or metalloid to those atoms.", "The remaining notes are on the crystal's structure and ground state.", "In our tests on oxides and fluorides of Cu or Ag that is beyond divalent, the gap in r²SCAN was typically 45 to 65% narrower than HSE06's, which may itself be too wide."], "values": {"mean_charges_e": {"Ba": 1.64, "Cu": 1.27, "O": -1.04, "Cl": -0.82}, "mean_basin_volumes_Å3": {"Ba": 25.4, "Cu": 11.8, "O": 15.1, "Cl": 35.0}}, "structure": {"cell": {"a": 5.696, "b": 13.512, "c": 5.343}, "sites": [["Ba", "4c", 0, 0.1297, 0.25], ["Cu", "4c", 0, 0.4949, 0.25], ["O", "8e", 0.2842, 0, 0], ["Cl", "4c", 0, 0.743, 0.25]], "relaxed_in": "r²SCAN", "starting_structure": "a guess, made by putting other elements into another crystal's structure, and relaxing or resizing it with learned potentials"}, "ground_state": {"method": "r²SCAN", "program": "our DFT code", "energy_above_hull_meV_per_atom": 0, "magnetic_order": "none"}, "run_times": {"this_property": ["Our DFT code, r²SCAN single point with Bader charges (10 atoms, 200 k-points): 14 s on 4 vCPUs (Intel Xeon)."]}}